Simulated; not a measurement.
{"material": "I4₁/amd YSi₂(001) on P4/nmm CaHI(001)", "family": "metals on semiconductors and insulators", "design": {"substrate": "CaHI", "film": "YSi2", "fit": 1}, "method": "One abrupt interface between two stoichiometric slabs in vacuum, at 0 K, with the film strained to the substrate. Indices are on the axes of each space group's standard setting. Each crystal was relaxed beforehand in r²SCAN+rVV10 in VASP. The learned potential PET-MAD ranked its faces and endings, and with D3 chose the arrangement, and but for magnetic metals and some other magnets set the film's thinning and inner displacements and each slab's far face, which DFT holds as they are. r²SCAN+rVV10 in our DFT code (PAW, 480 eV, dipole correction) relaxed up to 6 Å on each side of the interface, and the same atoms of each slab alone, for up to three pairs of endings. The values are those of the pair with the highest work of separation less the cost of its two cuts, which is the potential's less what the bare slabs gain in DFT. Band edges are those of the unstrained bulk crystals in HSE06, plus any spin–orbit shift from r²SCAN in VASP, lined up by the atoms' potentials in each slab's middle, and followed to the interface along any field there.", "check_against_measurements": {"summary": "The barriers were compared with published measurements on 249 pairs, whatever face was measured and with a pair's two barriers related by its measured gap, and were 0.45 eV off for electrons and 0.53 for holes (root mean square), with the largest misses on wide gaps. Their differences between two substrates under one metal beat predicting none, though for electrons only narrowly without the gaps of over 5 eV, but those between two metals on one substrate didn't: they were 0.44 eV off against 0.38, though 70% of those measured at 0.2 eV or more had the right sign. The works were compared with those of 62 pairs, mostly from liquid drops on ceramics or glass and then raised by 28% (the median by which the solid metals' calculated surface energies exceed their liquids' measured surface tensions), and were 0.76 J/m² too high on average, most of all on nitrides, SiC and diamond, and their differences were worse than predicting none (1.04 against 0.54 J/m²). The dipole is unchecked. Where two metals' barriers were calculated to differ by 0.65 eV or more, the measured difference was typically a third of that, so a ranking of metals is the calculation's, and may not hold in real contacts. The 25 electron barriers that were calculated at 0.6 eV or less, with 1.5 eV or more for holes, were 0.5 eV too low on average. About a fifth of the library was added after this comparison: most of its magnets, ordered alloys and semimetals, every crystal of over 24 atoms, and those with Pr, Nd or a noble gas. Eleven electron barriers with those metals, seven of them Cr's, were then 0.77 eV off, or 0.43 without Cr on BN, which was 2.2 eV too low. Three more were stopped unfinished.", "properties": {"electron barrier": {"bar": "missed, with an error in a change of substrate of 0.63 eV, against a bar of 0.40 and 1.31 for predicting no change", "least_change_taken_as_resolved": "0.65 eV"}, "hole barrier": {"bar": "missed, with an error in a change of substrate of 0.80 eV, against a bar of 0.40 and 1.71 for predicting no change", "least_change_taken_as_resolved": "0.8 eV"}}, "failed": {"a barrier's change between two metals on one substrate": "an error of 0.44 eV, against a bar of 0.40 and 0.38 for predicting no change", "work of separation": "an error in a change of 1.04 J/m², against a bar of 0.45 and 0.54 for predicting no change"}}, "known_limit": "Against measurements of liquid metals on crystals with a gap, this method's works of separation did worse than predicting no change. They are those of ideal, clean faces, and can be many times the measured ones, above all on diamond, SiC and nitrides.", "warnings": ["Nothing tests how far the two crystals would react in time, or whether this interface could be grown. Other faces, endings or oxygen contents can give very different values."], "substrate": {"formula": "CaHI", "space_group": "P4/nmm", "lattice_lengths_A": [4.012, 4.012, 8.758], "face": "(001)", "cells_in_the_ending": 1, "outer_planes_before_relaxing": "I, Ca at 1.6 Å, H₂ at 2.8 Å", "on_the_relaxed_bare_face": "each element's outermost atom lies at a depth of 0.0 Å for I, 1.6 Å for Ca and 2.8 Å for H", "hse06_gap_eV": 3.91, "r2scan_rvv10_gap_without_spin_orbit_coupling_eV": 3.6, "spin_orbit_coupling_included": true, "bare_ionisation_energy_eV": 6.61, "bare_electron_affinity_eV": 2.7}, "film": {"formula": "YSi2", "space_group": "I4_1/amd", "lattice_lengths_A": [3.953, 3.953, 14.593], "face": "(001)", "cells_in_the_ending": 1, "outer_planes_before_relaxing": "Si, Y at 1.2 Å, Si at 2.4 Å", "on_the_relaxed_bare_face": "each element's outermost atom lies at a depth of 0.0 Å for Si and 1.1 Å for Y", "note": "The lattice lengths are the unstrained crystal's, and the bare levels the strained film's.", "bare_work_function_eV": 4.53}, "fit": "1 cell of YSi₂(001) on 1 of CaHI(001), with [100] along [100], in 16.1 Å² and 30 atoms; the film is strained by +1.5% and +1.5% in the plane and −2.2% along its normal", "values": {"electron_barrier_eV": 1.37, "hole_barrier_eV": 2.54, "work_of_separation_J_per_m2": 0.36, "shortest_distance_across_A": 3.72, "interface_dipole_eV": 0.46}, "standard_errors": {}, "definitions": {"electron_barrier_eV": "The substrate's conduction edge less the Fermi level.", "hole_barrier_eV": "The Fermi level less the substrate's valence edge.", "work_of_separation_J_per_m2": "The energy to part the interface into two relaxed slabs, with the film still strained.", "shortest_distance_across_A": "The shortest distance between an atom of the substrate and one of the film.", "interface_dipole_eV": "How far joining raises the film's levels against the substrate's, from where a common vacuum level puts them."}, "search": ["the learned potential PET-MAD, with D3's dispersion, relaxed 32 placings, and has a work of separation of 0.36 J/m² for this one", "CaHI ends, before relaxing and in one cell of its face, in I, Ca at 1.6 Å, H₂ at 2.8 Å", "YSi₂ ends, before relaxing and in one cell of its face, in Si, Y at 1.2 Å, Si at 2.4 Å"], "other_endings": [], "bonding": "shortest distance across 3.72 Å (Y–I, the film's atom first); contacts within 1.17 times their covalent radii and 0.7 Å of both atoms' shortest: Y–I 6.2 per nm² at 3.72 Å", "structure": {"cell_A": [[4.012, 0.0, 0.0], [0.0, 4.012, 0.0], [0.0, 0.0, 51.84]], "symbols": "I Ca H H Ca I I Ca H H Ca I I Ca H H Ca I Si Y Si Si Y Si Si Y Si Si Y Si", "substrate_atoms": 18, "positions_from_the_learned_potential_A": [[2.01, 4.01, 6.63], [0.0, 2.0, 8.22], [0.0, 4.01, 9.44], [2.0, 2.01, 9.44], [2.01, 0.0, 10.65], [0.0, 2.01, 12.22], [2.01, 0.0, 15.41], [0.0, 2.01, 16.98], [0.0, 0.0, 18.19], [2.01, 2.01, 18.19], [2.01, 0.0, 19.41], [0.0, 2.01, 20.98], [2.01, 0.0, 24.16], [4.01, 2.01, 25.71], [4.01, 4.01, 26.93], [2.0, 2.01, 26.93], [2.01, 4.01, 28.12], [0.01, 2.0, 29.7], [2.02, 2.0, 45.21], [0.02, 4.0, 44.13], [2.03, 2.0, 42.93], [0.02, 2.0, 41.72], [2.03, 4.01, 40.54], [0.03, 2.0, 39.42], [0.02, 4.01, 38.22], [2.03, 2.0, 37.11], [0.02, 4.01, 35.93], [2.02, 4.01, 34.73], [0.01, 2.0, 33.44], [2.02, 4.01, 32.46]], "relaxed_positions_A": [[2.01, 4.01, 6.63], [0.0, 2.0, 8.22], [0.0, 4.01, 9.44], [2.0, 2.01, 9.44], [2.01, 0.0, 10.65], [0.0, 2.01, 12.22], [2.01, 0.0, 15.41], [0.0, 2.01, 16.98], [0.0, 0.0, 18.19], [2.01, 2.01, 18.19], [2.01, 0.0, 19.41], [0.0, 2.01, 20.98], [2.01, 0.0, 24.16], [4.01, 2.01, 25.74], [4.01, 4.01, 26.95], [2.01, 2.01, 26.95], [2.01, 4.01, 28.16], [0.0, 2.0, 29.71], [2.01, 2.0, 45.17], [0.01, 4.01, 44.1], [2.02, 2.0, 42.9], [0.01, 2.0, 41.68], [2.02, 4.01, 40.5], [0.02, 2.0, 39.39], [0.01, 4.01, 38.19], [2.02, 2.0, 37.12], [0.01, 4.01, 35.93], [2.02, 4.01, 34.69], [0.01, 2.0, 33.43], [2.02, 4.01, 32.44]], "largest_force_eV_per_A": 0.028}, "run_times": ["structure search with the learned potential PET-MAD and D3 (30 atoms): 50 s on 16 vCPUs (AMD EPYC).", "r²SCAN+rVV10 potentials and edges of a bulk crystal in our DFT code (6 atoms): 4 s on 16 vCPUs (AMD EPYC).", "HSE06 band edges of a bulk crystal in our DFT code (6 atoms): 10 s on 16 vCPUs (AMD EPYC).", "r²SCAN+rVV10 relaxation of a slab in our DFT code, 3 runs (12 to 30 atoms): 18 to 59 s each on 16 vCPUs (AMD EPYC, Intel Xeon).", "r²SCAN+rVV10 single point of a slab in our DFT code, 3 runs (12 to 30 atoms): 13 to 56 s each on 16 vCPUs (Intel Xeon)."]}